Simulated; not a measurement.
{"property": "nucleation of a metal on a surface: a small cluster, flat against heaped", "metal": "Cu", "atoms": 5, "substrate": "W(110)", "series": ["Cu clusters on W(110), by the number of atoms", "Clusters of 5 atoms on W(110), by the metal", "Clusters of 5 Cu atoms, by the substrate"], "slab": "The slab was cut from the bulk crystal, and its lowest 48 atoms are held. Its cell has 96 atoms.", "method": "Plane-wave PAW DFT, with a dipole correction, a 3×3 k-mesh and 0.15 eV of Gaussian smearing, from which the energies are extrapolated to none. r²SCAN+rVV10 (cutoff 450 eV) chose the structures. RPBE (420 eV) and PBEsol (420 eV) relaxed those again wherever they give a value, with no wider search. Each of these has its own lattice constant. In the DFT code each final energy had a search for lower electronic states with collinear spins, which doesn't try every magnetic order. There is no spin–orbit, zero-point or thermal term, and no vibrations were calculated. The free atom is in each method's lowest state, which needn't be the real atom's.", "search": "The learned potentials PET-MAD-S v1.6.0 and PET-OMat-S v1.0.0 (with D3) relaxed 200 random, grown and altered starts, and any that split or came within 4.3 Å of its periodic image was dropped. r²SCAN+rVV10 at 450 eV on a 2×2 k-mesh shifted off Γ began to relax 16 of their low structures, and went on with 5, of which 3 had the full settings. A potential also chose some of the relaxations' steps, but every structure here ends on DFT's own forces (at most 0.06 eV/Å, or 0.08 in the other relaxed methods).", "definitions": "A cluster is heaped if an atom sits on top of others, or stands over 1.2 Å above one and clearly further from the slab, so an upright one counts. Any other is called flat, and can be tilted, puckered or even three-dimensional. Either may be a saddle. One under which a bond of the slab has parted counts apart, as reacted. Reactions, alloying and defects weren't searched for. But for their difference, the energies are of the lower of flat and heaped, and a positive binding is a gain.", "known_errors": "This method missed our own marks against measurements. In r²SCAN+rVV10, dimers' binding on metals had a median error of 47% (0.09 eV; always guessing the measured median gives 34%), too strong in 6 of 14, with the right sign in 10 of 11 changes over 0.1 eV. Lone atoms' binding, nearly all on metals, had a median error of 26% (0.53 eV; always guessing the measured median gives 15%), too strong in 21 of 26, with the right sign in 48 of 62 changes over 0.1 eV. Whether the flat cluster of six is the lower gave the observed wetting in 50 of 59 pairs, and wrongly said 'wets' in 9 and 'does not wet' in 0, while guessing that metals alone are wetted gets 50. No nitride, silica or passivated face was among these. A search of twice the effort from another seed, on 25 random pairs of this sort, ended over 0.1 eV lower for 8 of 129 structures and as much higher for 1 (by at most 1.2 eV, or 11% of that one's binding against free atoms). It found 6 forms that the first hadn't, and missed 3. With a denser mesh (and a metal one layer thicker) or a wider sheet, the binding per atom of 12 clusters of four against free atoms moved by at most 0.09 eV (2%). Heaped less flat moved by at most 0.11 eV (10% of its mean size), but for one case whose new search missed the lowest heap, by 2.0 eV.", "energies_eV": {"heaped less flat, for the whole cluster (positive if flat is lower)": {"r²SCAN+rVV10": 1.02, "RPBE": 0.85, "PBEsol": 0.98}, "binding per atom, against lone adatoms": {"r²SCAN+rVV10": 0.24, "RPBE": 0.14, "PBEsol": 0.24}, "binding of the last atom, against a lone adatom": {"r²SCAN+rVV10": 0.32, "RPBE": 0.2, "PBEsol": 0.32}, "energy per atom over the bulk metal": {"r²SCAN+rVV10": -0.03, "RPBE": -0.17, "PBEsol": -0.04}, "binding per atom, against free atoms": {"r²SCAN+rVV10": 4.16, "RPBE": 3.21, "PBEsol": 4.11}, "binding against two clusters, of 3 and 2 atoms": {"r²SCAN+rVV10": 0.47, "RPBE": 0.27, "PBEsol": 0.48}}, "agreement_on_the_sign": {"heaped less flat, for the whole cluster (positive if flat is lower)": "all 3 methods agree", "binding per atom, against lone adatoms": "all 3 methods agree"}, "structures_in_r²SCAN+rVV10": {"surface_cell_ang": [[10.95, -7.74], [7.3, 10.33]], "flat": {"shape": "planar", "raised_atoms": 0, "distances_between_neighbours_ang": [2.51, 2.52, 2.52, 2.54, 2.55, 2.97, 3.04], "each_atom's_nearest_in_the_slab_ang": ["W 2.48, W 2.58, W 2.80", "W 2.49, W 2.58", "W 2.51, W 2.52, W 2.75", "W 2.45, W 2.61, W 2.75", "W 2.44, W 2.60"], "heights_over_the_clean_slab's_highest_atom_but_H_ang": [1.94, 1.97, 1.9, 1.94, 1.96], "largest_move_of_a_slab_atom_but_H_ang": 0.1, "bader_charge_e": -1.04, "atoms'_Hirshfeld_moments_muB": [0.0, 0.0, 0.0, 0.0, 0.0], "moment_of_the_cell_muB": 0.0, "work_function_eV": 4.63, "binding_within_the_cluster_lifted_off_and_frozen_eV": 7.94, "binding_of_that_frozen_cluster_to_the_slab_eV": 12.89, "distance_to_its_periodic_image_ang": 8.3, "atoms_from_its_middle_ang": ["Cu -1.02 1.39 0.00", "Cu -0.17 -0.98 0.03", "Cu 2.34 -0.88 -0.04", "Cu -2.68 -1.07 0.00", "Cu 1.53 1.53 0.01"], "nearest_slab_atoms_ang": ["W 0.71 0.30 -1.92", "W -2.09 0.28 -1.95", "W 1.54 -2.36 -1.91", "W 3.49 0.36 -1.91", "W -0.19 2.93 -1.90", "W -1.19 -2.36 -1.90", "W 2.55 2.93 -1.93", "W -3.92 -2.32 -1.93", "W 4.30 -2.26 -1.89", "W -2.94 2.86 -1.90", "W -4.79 0.28 -1.91"]}, "heaped": {"shape": "three-dimensional", "raised_atoms": 1, "distances_between_neighbours_ang": [2.33, 2.33, 2.5, 2.5, 2.56, 2.56, 2.56, 2.56], "each_atom's_nearest_in_the_slab_ang": ["W 2.49, W 2.53", "W 3.53", "W 2.49, W 2.53", "W 2.57, W 2.57, W 2.75", "W 2.57, W 2.57, W 2.76"], "heights_over_the_clean_slab's_highest_atom_but_H_ang": [1.92, 3.55, 1.92, 1.98, 1.97], "largest_move_of_a_slab_atom_but_H_ang": 0.09, "bader_charge_e": -0.84, "atoms'_Hirshfeld_moments_muB": [0.0, 0.0, 0.0, 0.0, 0.0], "moment_of_the_cell_muB": 0.0, "work_function_eV": 4.59, "binding_within_the_cluster_lifted_off_and_frozen_eV": 8.6, "binding_of_that_frozen_cluster_to_the_slab_eV": 11.21, "distance_to_its_periodic_image_ang": 9.3, "atoms_from_its_middle_ang": ["Cu 0.96 1.36 -0.35", "Cu 0.00 0.00 1.28", "Cu -0.96 -1.36 -0.35", "Cu -1.59 1.12 -0.29", "Cu 1.59 -1.12 -0.29"], "nearest_slab_atoms_ang": ["W 1.87 2.65 -2.28", "W -1.88 -2.65 -2.28", "W -0.01 0.00 -2.25", "W 2.78 0.07 -2.23", "W 0.86 -2.64 -2.23", "W -2.79 -0.06 -2.23", "W -0.87 2.65 -2.23", "W 3.60 -2.55 -2.22", "W -3.62 2.56 -2.22"]}}, "lone_adatom": {"binding_against_the_free_atom_eV": {"r²SCAN+rVV10": 3.93, "RPBE": 3.07, "PBEsol": 3.88}, "in_r²SCAN+rVV10": {"each_atom's_nearest_in_the_slab_ang": ["W 2.49, W 2.49, W 2.87"], "heights_over_the_clean_slab's_highest_atom_but_H_ang": [1.89], "largest_move_of_a_slab_atom_but_H_ang": 0.05, "bader_charge_e": -0.23, "atoms'_Hirshfeld_moments_muB": [0.0], "moment_of_the_cell_muB": 0.0, "work_function_eV": 4.82}}, "free_atom's_unpaired_electrons": {"r²SCAN+rVV10": 1.0, "RPBE": 1.0, "PBEsol": 1.0}, "bulk_metal_cohesive_energy_eV": {"r²SCAN+rVV10": 4.14, "RPBE": 3.04, "PBEsol": 4.08}, "clean_slab_in_r²SCAN+rVV10": {"work_function_eV": 4.98}, "other_runs": "Those of the lone adatom, the clean slab and the other references are in this pair's record of two atoms, and each smaller cluster's in its own.", "run_times": ["search for a cluster's structures on the learned potential PET-MAD-S v1.6.0 (101 atoms): 317 s on 8 vCPUs (AMD EPYC).", "search for a cluster's structures on the learned potential PET-OMat-S v1.0.0 (101 atoms): 230 s on 8 vCPUs (AMD EPYC).", "r²SCAN+rVV10 points of a first look at a cluster (first steps chosen on PET-MAD-S v1.6.0, corrected to them), in the DFT code, 11 runs (101 atoms): 140 to 209 s each on 8 vCPUs (AMD EPYC).", "r²SCAN+rVV10 points of a first look at a cluster (first steps chosen on PET-OMat-S v1.0.0, corrected to them), in the DFT code, 5 runs (101 atoms): 143 to 164 s each on 8 vCPUs (AMD EPYC).", "r²SCAN+rVV10 points that relax a cluster, with the search for lower states (first steps chosen on PET-MAD-S v1.6.0, corrected to them), in the DFT code, 2 runs (101 atoms): 452 to 454 s each on 32 vCPUs (AMD EPYC).", "r²SCAN+rVV10 points that relax a cluster, with the search for lower states (first steps chosen on PET-OMat-S v1.0.0, corrected to them), in the DFT code (101 atoms): 548 s on 32 vCPUs (AMD EPYC).", "RPBE points that relax a cluster, with the search for lower states (first steps chosen on PET-MAD-S v1.6.0, corrected to them), in the DFT code (101 atoms): 197 s on 32 vCPUs (AMD EPYC).", "PBEsol points that relax a cluster, with the search for lower states (first steps chosen on PET-MAD-S v1.6.0, corrected to them), in the DFT code (101 atoms): 168 s on 32 vCPUs (AMD EPYC).", "r²SCAN+rVV10 single points of a cluster lifted off its slab, with the search for lower states, in the DFT code, 2 runs (5 atoms): 53 to 60 s each on 8 vCPUs (AMD EPYC).", "RPBE points that relax a cluster, with the search for lower states (first steps chosen on PET-OMat-S v1.0.0, corrected to them), in the DFT code (101 atoms): 257 s on 32 vCPUs (AMD EPYC).", "PBEsol points that relax a cluster, with the search for lower states (first steps chosen on PET-OMat-S v1.0.0, corrected to them), in the DFT code (101 atoms): 153 s on 32 vCPUs (AMD EPYC)."]}